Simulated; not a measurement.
{"material": "P6₃/mmc Zr₃Al₃C₅(0001) on Amm2 KNbO₃(100)", "family": "metals on semiconductors and insulators", "design": {"substrate": "KNbO3", "film": "Zr3Al3C5", "fit": 1}, "method": "One abrupt interface between two stoichiometric slabs in vacuum, at 0 K, with the film strained to the substrate. Indices are on the axes of each space group's standard setting. Each crystal was relaxed beforehand in r²SCAN+rVV10 in VASP. The learned potential PET-MAD ranked its faces and endings, and with D3 chose the arrangement, and but for magnetic metals and some other magnets set the film's thinning and inner displacements and each slab's far face, which DFT holds as they are. r²SCAN+rVV10 in our DFT code (PAW, 480 eV, dipole correction) relaxed up to 6 Å on each side of the interface, and the same atoms of each slab alone, for up to three pairs of endings. The values are those of the pair with the highest work of separation less the cost of its two cuts, which is the potential's less what the bare slabs gain in DFT. Band edges are those of the unstrained bulk crystals in HSE06, plus any spin–orbit shift from r²SCAN in VASP, lined up by the atoms' potentials in each slab's middle, and followed to the interface along any field there.", "check_against_measurements": {"summary": "The barriers were compared with published measurements on 249 pairs, whatever face was measured and with a pair's two barriers related by its measured gap, and were 0.45 eV off for electrons and 0.53 for holes (root mean square), with the largest misses on wide gaps. Their differences between two substrates under one metal beat predicting none, though for electrons only narrowly without the gaps of over 5 eV, but those between two metals on one substrate didn't: they were 0.44 eV off against 0.38, though 70% of those measured at 0.2 eV or more had the right sign. The works were compared with those of 62 pairs, mostly from liquid drops on ceramics or glass and then raised by 28% (the median by which the solid metals' calculated surface energies exceed their liquids' measured surface tensions), and were 0.76 J/m² too high on average, most of all on nitrides, SiC and diamond, and their differences were worse than predicting none (1.04 against 0.54 J/m²). The dipole is unchecked. Where two metals' barriers were calculated to differ by 0.65 eV or more, the measured difference was typically a third of that, so a ranking of metals is the calculation's, and may not hold in real contacts. The 25 electron barriers that were calculated at 0.6 eV or less, with 1.5 eV or more for holes, were 0.5 eV too low on average. About a fifth of the library was added after this comparison: most of its magnets, ordered alloys and semimetals, every crystal of over 24 atoms, and those with Pr, Nd or a noble gas. Eleven electron barriers with those metals, seven of them Cr's, were then 0.77 eV off, or 0.43 without Cr on BN, which was 2.2 eV too low. Three more were stopped unfinished.", "properties": {"electron barrier": {"bar": "missed, with an error in a change of substrate of 0.63 eV, against a bar of 0.40 and 1.31 for predicting no change", "least_change_taken_as_resolved": "0.65 eV"}, "hole barrier": {"bar": "missed, with an error in a change of substrate of 0.80 eV, against a bar of 0.40 and 1.71 for predicting no change", "least_change_taken_as_resolved": "0.8 eV"}}, "failed": {"a barrier's change between two metals on one substrate": "an error of 0.44 eV, against a bar of 0.40 and 0.38 for predicting no change", "work of separation": "an error in a change of 1.04 J/m², against a bar of 0.45 and 0.54 for predicting no change"}}, "known_limit": "Against measurements of liquid metals on crystals with a gap, this method's works of separation did worse than predicting no change. They are those of ideal, clean faces, and can be many times the measured ones, above all on diamond, SiC and nitrides.", "warnings": ["Nothing tests how far the two crystals would react in time, or whether this interface could be grown. Other faces, endings or oxygen contents can give very different values."], "caution": "Some of these results are doubtful; see the notes after them.", "substrate": {"formula": "KNbO3", "space_group": "Amm2", "lattice_lengths_A": [3.965, 5.683, 5.701], "face": "(100)", "cells_in_the_ending": 2, "outer_planes_before_relaxing": "KO, Nb₂O₄ at 2.0 Å", "on_the_relaxed_bare_face": "each element's outermost atom lies at a depth of 0.0 Å for K, 0.1 Å for O and 1.8 Å for Nb", "hse06_gap_eV": 3.29, "r2scan_rvv10_gap_without_spin_orbit_coupling_eV": 2.38, "spin_orbit_coupling_included": true, "bare_ionisation_energy_eV": 5.46, "bare_electron_affinity_eV": 2.17}, "film": {"formula": "Zr3Al3C5", "space_group": "P6_3/mmc", "lattice_lengths_A": [3.344, 3.344, 27.586], "face": "(0001)", "cells_in_the_ending": 1, "outer_planes_before_relaxing": "Al, C at 0.7 Å, Zr at 2.3 Å", "on_the_relaxed_bare_face": "each element's outermost atom lies at a depth of 0.0 Å for Al, 0.5 Å for C and 2.2 Å for Zr", "note": "The lattice lengths are the unstrained crystal's, and the bare levels the strained film's.", "bare_work_function_eV": 2.77}, "fit": "10 cells of Zr₃Al₃C₅(0001) on 6 of KNbO₃(100), with [1-100] along [001], in 97.2 Å² and 260 atoms; the film is strained by +2.0% and −1.6% in the plane and +0.0% along its normal", "values": {"electron_barrier_eV": 0.01, "hole_barrier_eV": 3.28, "work_of_separation_J_per_m2": 0.93, "shortest_distance_across_A": 1.76, "interface_dipole_eV": 0.59}, "standard_errors": {"electron_barrier_eV": 0.2, "hole_barrier_eV": 0.2, "interface_dipole_eV": 0.2}, "definitions": {"electron_barrier_eV": "The substrate's conduction edge less the Fermi level.", "hole_barrier_eV": "The Fermi level less the substrate's valence edge.", "work_of_separation_J_per_m2": "The energy to part the interface into two relaxed slabs, with the film still strained.", "shortest_distance_across_A": "The shortest distance between an atom of the substrate and one of the film.", "interface_dipole_eV": "How far joining raises the film's levels against the substrate's, from where a common vacuum level puts them.", "standard_errors": "Rough allowances for tied endings, a field in a slab, charge in r²SCAN's bands or a semimetal's gap on the k-mesh. They aren't statistical, and leave out the method's own error."}, "search": ["the learned potential PET-MAD, with D3's dispersion, relaxed 32 placings of 2 pairs of endings, and has a work of separation of 0.86 J/m² for this one", "KNbO₃(100) is made neutral by a partly filled outer plane, and ends, before relaxing and in 2 cells of its face, in KO, Nb₂O₄ at 2.0 Å", "Zr₃Al₃C₅ ends, before relaxing and in one cell of its face, in Al, C at 0.7 Å, Zr at 2.3 Å"], "other_endings": ["in the same DFT with Zr₃Al₃C₅ ending in AlC, Al at 2.0 Å, C at 2.7 Å, which ranks 0.46 J/m² behind: electron barrier 0.18 eV, hole barrier 3.11 eV, dipole +2.13 eV and work of separation 0.46 J/m², with a bare work function of 4.48 eV for Zr₃Al₃C₅ and Al–O nearest across (its joined cell's furthest atom, of Al, moved 0.70 Å; less sure, for charge in r²SCAN's own bands)"], "bonding": "shortest distance across 1.76 Å (Al–O, the film's atom first); contacts within 1.17 times their covalent radii and 0.7 Å of both atoms' shortest: Al–O 3.1 per nm² at 1.76–1.79 Å, Al–K 4.1 per nm² at 2.68–3.52 Å, C–K 3.1 per nm² at 3.01–3.25 Å", "structure": {"cell_A": [[-4.038, -4.025, 0.0], [12.036, -12.075, 0.0], [0.0, 0.0, 48.0]], "symbols": "K O Nb O O Nb O O K O K O Nb O O Nb O O K O K O Nb O O Nb O O K O K O Nb O O Nb O O K O K O Nb O O Nb O O O K K O Nb O O Nb O O K O K O Nb O O Nb O O K O K O Nb O O Nb O O K O K O Nb O O Nb O O K O K O Nb O O Nb O O O K K O Nb O O Nb O O K O K O Nb O O Nb O O K O K O Nb O O Nb O O K O K O Nb O O Nb O O K O K O Nb O O Nb O O O K Al C Al C Zr C Zr C Zr C Al Al C Al C Zr C Zr C Zr C Al Al C Al C Zr C Zr C Zr C Al Al C Al C Zr C Zr C Zr C Al Al C Al C Zr C Zr C Zr C Al Al C Al C Zr C Zr C Zr C Al Al C Al C Zr C Zr C Zr C Al Al C Al C Zr C Zr C Zr C Al Al C Al C Zr C Zr C Zr C Al Al C Al C Zr C Zr C Zr C Al", "substrate_atoms": 150, "positions_from_the_learned_potential_A": [[4.06, -7.99, 6.96], [6.1, -9.98, 7.05], [6.02, -6.04, 9.22], [6.08, -7.9, 8.95], [4.16, -5.98, 8.95], [5.97, -10.1, 8.81], [2.09, -8.03, 8.93], [4.02, -9.96, 8.93], [4.01, -8.04, 11.04], [2.05, -10.0, 11.06], [3.99, -12.07, 11.01], [6.07, -10.0, 11.12], [5.95, -6.1, 13.06], [6.06, -7.99, 13.06], [4.07, -5.99, 13.06], [5.94, -10.13, 13.06], [2.03, -7.99, 13.06], [4.06, -10.02, 13.06], [3.99, -8.06, 15.04], [2.04, -10.0, 15.04], [8.01, -8.06, 15.04], [6.07, -10.0, 15.04], [5.95, -6.1, 17.03], [6.06, -7.99, 17.03], [4.07, -5.99, 17.03], [5.94, -10.13, 17.03], [2.03, -7.99, 17.03], [4.06, -10.02, 17.03], [3.99, -8.06, 19.01], [2.04, -10.0, 19.01], [8.01, -8.06, 19.01], [6.07, -10.0, 19.01], [5.95, -6.1, 20.99], [6.06, -7.99, 20.99], [4.07, -5.99, 20.99], [5.94, -10.13, 20.99], [2.03, -7.99, 20.99], [4.06, -10.02, 20.99], [3.99, -8.06, 23.04], [2.03, -10.02, 23.1], [4.0, -12.08, 22.99], [6.1, -10.03, 23.03], [5.97, -6.08, 25.08], [6.08, -8.03, 25.07], [4.03, -5.97, 25.06], [6.01, -10.09, 24.85], [2.03, -7.92, 25.08], [4.12, -10.02, 25.08], [2.01, -10.03, 27.04], [3.99, -11.96, 26.72], [0.05, -3.96, 6.96], [2.09, -5.95, 7.05], [2.01, -2.01, 9.22], [2.06, -3.88, 8.95], [0.15, -1.96, 8.95], [1.96, -6.07, 8.81], [-1.92, -4.0, 8.93], [0.01, -5.93, 8.93], [-0.0, -4.02, 11.04], [-1.96, -5.97, 11.06], [-0.02, -8.05, 11.01], [2.06, -5.97, 11.12], [1.94, -2.08, 13.06], [2.05, -3.96, 13.06], [0.06, -1.97, 13.06], [1.93, -6.1, 13.06], [-1.98, -3.96, 13.06], [0.05, -5.99, 13.06], [-0.03, -4.04, 15.04], [-1.97, -5.98, 15.04], [4.0, -4.04, 15.04], [2.05, -5.98, 15.04], [1.94, -2.08, 17.03], [2.05, -3.96, 17.03], [0.06, -1.97, 17.03], [1.93, -6.1, 17.03], [-1.98, -3.96, 17.03], [0.05, -5.99, 17.03], [-0.03, -4.04, 19.01], [-1.97, -5.98, 19.01], [4.0, -4.04, 19.01], [2.05, -5.98, 19.01], [1.94, -2.08, 20.99], [2.05, -3.96, 20.99], [0.06, -1.97, 20.99], [1.93, -6.1, 20.99], [-1.98, -3.96, 20.99], [0.05, -5.99, 20.99], [-0.02, -4.03, 23.03], [-1.99, -6.01, 23.13], [-0.03, -8.04, 22.98], [2.02, -5.95, 23.03], [1.95, -2.03, 25.12], [2.07, -4.0, 25.17], [-0.0, -1.96, 25.03], [1.97, -6.03, 24.85], [-1.98, -3.91, 25.04], [0.08, -5.99, 25.16], [-2.23, -5.79, 27.08], [0.08, -8.05, 26.72], [8.07, -12.01, 6.96], [-1.93, -1.93, 7.05], [10.03, -10.06, 9.22], [10.09, -11.93, 8.95], [8.17, -10.01, 8.95], [9.98, -14.12, 8.81], [6.1, -12.05, 8.93], [8.03, -13.98, 8.93], [8.02, -12.07, 11.04], [6.06, -14.02, 11.06], [-4.03, -4.02, 11.01], [-1.95, -1.95, 11.12], [9.96, -10.13, 13.06], [10.07, -12.01, 13.06], [8.08, -10.02, 13.06], [-2.09, -2.08, 13.06], [6.05, -12.01, 13.06], [8.07, -14.04, 13.06], [8.0, -12.09, 15.04], [6.05, -14.03, 15.04], [-0.01, -0.01, 15.04], [-1.96, -1.95, 15.04], [9.96, -10.13, 17.03], [10.07, -12.01, 17.03], [8.08, -10.02, 17.03], [-2.09, -2.08, 17.03], [6.05, -12.01, 17.03], [8.07, -14.04, 17.03], [8.0, -12.09, 19.01], [6.05, -14.03, 19.01], [-0.01, -0.01, 19.01], [-1.96, -1.95, 19.01], [9.96, -10.13, 20.99], [10.07, -12.01, 20.99], [8.08, -10.02, 20.99], [-2.09, -2.08, 20.99], [6.05, -12.01, 20.99], [8.07, -14.04, 20.99], [8.01, -12.09, 23.03], [6.02, -14.05, 23.13], [-4.04, -4.02, 22.97], [-1.95, -1.95, 22.98], [10.01, -10.12, 25.12], [10.08, -12.07, 25.04], [8.05, -9.99, 25.17], [-2.03, -2.03, 24.81], [6.06, -11.97, 25.16], [8.12, -14.04, 25.04], [6.25, -14.29, 27.08], [8.04, -16.05, 26.63], [8.08, -13.61, 41.04], [-3.4, -3.39, 40.85], [-3.4, -3.4, 38.88], [8.1, -13.6, 38.0], [10.8, -10.91, 36.57], [-3.41, -3.4, 35.32], [8.12, -13.61, 33.92], [10.81, -10.93, 32.5], [-3.42, -3.41, 31.17], [8.11, -13.57, 29.57], [10.64, -10.71, 28.8], [-1.54, -3.95, 41.04], [-0.99, -5.81, 40.85], [-1.0, -5.81, 38.88], [-1.53, -3.94, 38.0], [1.17, -1.25, 36.57], [-1.0, -5.82, 35.32], [-1.54, -3.92, 33.92], [1.14, -1.24, 32.5], [-1.06, -5.79, 31.34], [-1.5, -3.92, 29.57], [1.36, -1.4, 28.8], [-0.73, -0.73, 41.04], [-0.18, -2.59, 40.85], [-0.18, -2.59, 38.88], [-0.71, -0.72, 38.0], [-2.05, -2.05, 36.57], [-0.18, -2.6, 35.32], [-0.71, -0.71, 33.9], [-2.07, -2.07, 32.49], [-0.2, -2.59, 31.26], [-0.65, -0.66, 29.42], [-2.03, -2.02, 29.01], [0.86, -6.37, 41.04], [1.41, -8.22, 40.85], [1.41, -8.23, 38.88], [0.88, -6.35, 38.0], [3.58, -3.66, 36.57], [1.41, -8.23, 35.32], [0.86, -6.36, 33.94], [3.56, -3.67, 32.54], [1.44, -8.28, 31.33], [0.9, -6.34, 29.52], [3.54, -3.68, 29.37], [1.68, -3.15, 41.04], [2.23, -5.0, 40.85], [2.23, -5.01, 38.88], [1.69, -3.13, 38.0], [0.36, -4.47, 36.57], [2.22, -5.01, 35.32], [1.68, -3.13, 33.94], [0.32, -4.46, 32.55], [2.18, -5.04, 31.38], [1.69, -3.17, 29.73], [0.36, -4.48, 29.12], [3.27, -8.78, 41.04], [3.82, -10.64, 40.85], [3.82, -10.64, 38.88], [3.28, -8.77, 38.0], [5.99, -6.08, 36.57], [3.82, -10.65, 35.32], [3.29, -8.76, 33.94], [5.97, -6.09, 32.55], [3.77, -10.61, 31.33], [3.3, -8.75, 29.64], [6.0, -6.05, 28.82], [4.08, -5.56, 41.04], [4.64, -7.42, 40.85], [4.63, -7.42, 38.88], [4.1, -5.55, 38.0], [2.76, -6.88, 36.57], [4.63, -7.43, 35.32], [4.1, -5.54, 33.94], [2.75, -6.9, 32.55], [4.63, -7.42, 31.3], [4.13, -5.55, 29.59], [2.78, -6.89, 29.13], [5.68, -11.2, 41.04], [6.23, -13.05, 40.85], [6.23, -13.06, 38.88], [5.69, -11.18, 38.0], [8.39, -8.49, 36.57], [6.22, -13.06, 35.32], [5.69, -11.2, 33.94], [8.38, -8.51, 32.54], [6.24, -13.12, 31.34], [5.7, -11.15, 29.52], [8.37, -8.52, 29.37], [6.49, -7.98, 41.04], [7.04, -9.83, 40.85], [7.04, -9.84, 38.88], [6.51, -7.96, 38.0], [5.17, -9.3, 36.57], [7.04, -9.84, 35.32], [6.51, -7.96, 33.94], [5.14, -9.3, 32.55], [7.01, -9.88, 31.38], [6.51, -7.93, 29.59], [5.16, -9.28, 29.13], [8.9, -10.39, 41.04], [9.45, -12.25, 40.85], [9.45, -12.25, 38.88], [8.91, -10.38, 38.0], [7.58, -11.71, 36.57], [9.45, -12.26, 35.32], [8.92, -10.39, 33.94], [7.58, -11.74, 32.55], [9.45, -12.27, 31.26], [8.87, -10.37, 29.73], [7.56, -11.7, 29.12]], "relaxed_positions_A": [[4.06, -7.99, 6.96], [6.1, -9.98, 7.05], [6.02, -6.04, 9.22], [6.08, -7.9, 8.95], [4.16, -5.98, 8.95], [5.97, -10.1, 8.81], [2.09, -8.03, 8.93], [4.02, -9.96, 8.93], [4.01, -8.04, 11.04], [2.05, -10.0, 11.06], [3.99, -12.07, 11.01], [6.07, -10.0, 11.12], [5.95, -6.1, 13.06], [6.06, -7.99, 13.06], [4.07, -5.99, 13.06], [5.94, -10.13, 13.06], [2.03, -7.99, 13.06], [4.06, -10.02, 13.06], [3.99, -8.06, 15.04], [2.04, -10.0, 15.04], [8.01, -8.06, 15.04], [6.07, -10.0, 15.04], [5.95, -6.1, 17.03], [6.06, -7.99, 17.03], [4.07, -5.99, 17.03], [5.94, -10.13, 17.03], [2.03, -7.99, 17.03], [4.06, -10.02, 17.03], [3.99, -8.06, 19.01], [2.04, -10.0, 19.01], [8.01, -8.06, 19.01], [6.07, -10.0, 19.01], [5.95, -6.1, 20.99], [6.06, -7.99, 20.99], [4.07, -5.99, 20.99], [5.94, -10.13, 20.99], [2.03, -7.99, 20.99], [4.06, -10.02, 20.99], [3.98, -8.06, 23.0], [2.04, -10.0, 22.98], [3.98, -12.1, 22.96], [6.1, -10.02, 23.0], [5.94, -6.12, 25.0], [6.07, -8.01, 24.93], [4.05, -5.97, 24.94], [5.95, -10.12, 24.87], [2.03, -7.96, 24.99], [4.08, -10.02, 24.99], [1.97, -10.07, 26.95], [3.92, -11.97, 26.62], [0.05, -3.96, 6.96], [2.09, -5.95, 7.05], [2.01, -2.01, 9.22], [2.06, -3.88, 8.95], [0.15, -1.96, 8.95], [1.96, -6.07, 8.81], [-1.92, -4.0, 8.93], [0.01, -5.93, 8.93], [-0.0, -4.02, 11.04], [-1.96, -5.97, 11.06], [-0.02, -8.05, 11.01], [2.06, -5.97, 11.12], [1.94, -2.08, 13.06], [2.05, -3.96, 13.06], [0.06, -1.97, 13.06], [1.93, -6.1, 13.06], [-1.98, -3.96, 13.06], [0.05, -5.99, 13.06], [-0.03, -4.04, 15.04], [-1.97, -5.98, 15.04], [4.0, -4.04, 15.04], [2.05, -5.98, 15.04], [1.94, -2.08, 17.03], [2.05, -3.96, 17.03], [0.06, -1.97, 17.03], [1.93, -6.1, 17.03], [-1.98, -3.96, 17.03], [0.05, -5.99, 17.03], [-0.03, -4.04, 19.01], [-1.97, -5.98, 19.01], [4.0, -4.04, 19.01], [2.05, -5.98, 19.01], [1.94, -2.08, 20.99], [2.05, -3.96, 20.99], [0.06, -1.97, 20.99], [1.93, -6.1, 20.99], [-1.98, -3.96, 20.99], [0.05, -5.99, 20.99], [-0.04, -4.04, 23.01], [-1.97, -6.01, 23.03], [-0.05, -8.05, 22.96], [2.04, -5.95, 23.0], [1.9, -2.08, 25.07], [2.07, -3.98, 25.1], [0.03, -1.97, 24.93], [1.94, -6.09, 24.87], [-1.99, -3.94, 24.96], [0.08, -6.0, 25.12], [-2.23, -5.8, 27.0], [0.08, -8.11, 26.62], [8.07, -12.01, 6.96], [-1.93, -1.93, 7.05], [10.03, -10.06, 9.22], [10.09, -11.93, 8.95], [8.17, -10.01, 8.95], [9.98, -14.12, 8.81], [6.1, -12.05, 8.93], [8.03, -13.98, 8.93], [8.02, -12.07, 11.04], [6.06, -14.02, 11.06], [-4.03, -4.02, 11.01], [-1.95, -1.95, 11.12], [9.96, -10.13, 13.06], [10.07, -12.01, 13.06], [8.08, -10.02, 13.06], [-2.09, -2.08, 13.06], [6.05, -12.01, 13.06], [8.07, -14.04, 13.06], [8.0, -12.09, 15.04], [6.05, -14.03, 15.04], [-0.01, -0.01, 15.04], [-1.96, -1.95, 15.04], [9.96, -10.13, 17.03], [10.07, -12.01, 17.03], [8.08, -10.02, 17.03], [-2.09, -2.08, 17.03], [6.05, -12.01, 17.03], [8.07, -14.04, 17.03], [8.0, -12.09, 19.01], [6.05, -14.03, 19.01], [-0.01, -0.01, 19.01], [-1.96, -1.95, 19.01], [9.96, -10.13, 20.99], [10.07, -12.01, 20.99], [8.08, -10.02, 20.99], [-2.09, -2.08, 20.99], [6.05, -12.01, 20.99], [8.07, -14.04, 20.99], [8.0, -12.1, 23.01], [6.02, -14.02, 23.03], [-4.05, -4.04, 22.95], [-1.94, -1.93, 22.97], [9.96, -10.17, 25.07], [10.06, -12.04, 24.93], [8.06, -10.0, 25.1], [-2.09, -2.08, 24.86], [6.04, -11.98, 25.12], [8.09, -14.05, 24.96], [6.23, -14.29, 27.0], [8.0, -16.1, 26.56], [8.09, -13.6, 40.88], [-3.39, -3.38, 40.68], [-3.39, -3.38, 38.71], [8.11, -13.58, 37.83], [10.81, -10.89, 36.41], [-3.4, -3.39, 35.15], [8.13, -13.59, 33.75], [10.82, -10.91, 32.35], [-3.4, -3.39, 30.96], [8.1, -13.54, 29.5], [10.65, -10.68, 28.7], [-1.53, -3.94, 40.88], [-0.98, -5.8, 40.68], [-0.99, -5.8, 38.71], [-1.52, -3.92, 37.83], [1.18, -1.23, 36.41], [-0.99, -5.8, 35.15], [-1.53, -3.9, 33.75], [1.17, -1.23, 32.35], [-1.03, -5.77, 31.19], [-1.48, -3.94, 29.5], [1.39, -1.39, 28.7], [-0.72, -0.72, 40.88], [-0.17, -2.58, 40.68], [-0.17, -2.58, 38.71], [-0.7, -0.7, 37.83], [-2.04, -2.04, 36.41], [-0.17, -2.58, 35.15], [-0.69, -0.69, 33.74], [-2.05, -2.04, 32.32], [-0.21, -2.55, 31.06], [-0.66, -0.66, 29.43], [-2.0, -2.0, 28.61], [0.87, -6.35, 40.88], [1.42, -8.21, 40.68], [1.42, -8.21, 38.71], [0.89, -6.34, 37.83], [3.59, -3.65, 36.41], [1.42, -8.22, 35.15], [0.88, -6.34, 33.78], [3.58, -3.66, 32.39], [1.47, -8.24, 31.13], [0.89, -6.33, 29.52], [3.55, -3.66, 29.21], [1.69, -3.13, 40.88], [2.24, -4.99, 40.68], [2.24, -4.99, 38.71], [1.7, -3.12, 37.83], [0.37, -4.45, 36.41], [2.23, -5.0, 35.15], [1.69, -3.11, 33.77], [0.34, -4.45, 32.4], [2.21, -5.04, 31.19], [1.7, -3.18, 29.62], [0.37, -4.49, 28.94], [3.28, -8.77, 40.88], [3.83, -10.63, 40.68], [3.83, -10.63, 38.71], [3.3, -8.75, 37.83], [6.0, -6.06, 36.41], [3.83, -10.63, 35.15], [3.3, -8.75, 33.77], [6.0, -6.06, 32.38], [3.81, -10.59, 31.13], [3.33, -8.72, 29.52], [6.03, -6.03, 28.71], [4.1, -5.55, 40.88], [4.65, -7.41, 40.68], [4.64, -7.41, 38.71], [4.11, -5.53, 37.83], [2.77, -6.87, 36.41], [4.64, -7.41, 35.15], [4.12, -5.53, 33.76], [2.78, -6.88, 32.38], [4.65, -7.41, 31.07], [4.14, -5.52, 29.54], [2.78, -6.83, 28.78], [5.69, -11.18, 40.88], [6.24, -13.04, 40.68], [6.24, -13.04, 38.71], [5.7, -11.17, 37.83], [8.4, -8.48, 36.41], [6.23, -13.05, 35.15], [5.7, -11.18, 33.78], [8.39, -8.49, 32.39], [6.26, -13.09, 31.19], [5.71, -11.17, 29.52], [8.39, -8.52, 29.21], [6.5, -7.96, 40.88], [7.05, -9.82, 40.68], [7.05, -9.82, 38.71], [6.52, -7.95, 37.83], [5.18, -9.28, 36.41], [7.05, -9.83, 35.15], [6.52, -7.94, 33.76], [5.17, -9.28, 32.38], [7.01, -9.85, 31.19], [6.53, -7.93, 29.54], [5.22, -9.28, 28.77], [8.91, -10.38, 40.88], [9.46, -12.24, 40.68], [9.46, -12.24, 38.71], [8.93, -10.36, 37.83], [7.59, -11.7, 36.41], [9.46, -12.24, 35.15], [8.93, -10.38, 33.77], [7.59, -11.72, 32.4], [9.49, -12.28, 31.06], [8.87, -10.36, 29.62], [7.55, -11.69, 28.94]], "largest_force_eV_per_A": 0.071}, "notes_on_the_results": {"warnings": ["KNbO₃'s bare levels, and so the dipole, are those of its partly filled plane, and may be far from a real surface's. So may the line-up, where the crystals hardly bond.", "The Fermi level has reached r²SCAN's own conduction band, whose carriers hold it back, so the barriers are less sure. The edges are read just behind the relaxed atoms.", "Zr₃Al₃C₅ has few states at its Fermi level, which its faces, strain or doping can therefore move, and it's calculated without spin–orbit coupling."]}, "run_times": ["structure search with the learned potential PET-MAD and D3 (260 atoms): 617 s on 16 vCPUs (AMD EPYC).", "r²SCAN+rVV10 potentials and edges of a bulk crystal in our DFT code (5 atoms): 8 s on 16 vCPUs (Intel Xeon).", "HSE06 band edges of a bulk crystal in our DFT code (5 atoms): 6 s on 16 vCPUs (AMD EPYC).", "r²SCAN+rVV10 relaxation of a slab in our DFT code, 5 runs (110 to 260 atoms): 131 to 3,143 s each on 16 vCPUs (Intel Xeon).", "r²SCAN+rVV10 single point of a slab in our DFT code, 2 runs (260 atoms): 274 to 532 s each on 60 vCPUs (AMD EPYC, Intel Xeon).", "r²SCAN+rVV10 single point of a slab in our DFT code, 3 runs (110 to 150 atoms): 98 to 380 s each on 16 vCPUs (Intel Xeon)."]}